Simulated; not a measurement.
{"reaction": "AlF3 + Ga(CH3)3 → Al(CH3)F2 + Ga(CH3)2F", "what": "Exchange of ligands in the gas: F on Al changes places with CH3 on the Ga of Ga(CH3)3.", "about": "One reaction of two uncharged molecules in the gas. The first is a precursor for atomic layer or chemical vapour deposition, a fragment of one or the product of its earlier exchanges, and the other a co-reactant, etchant, by-product or radical that it may meet. Such reactions run where doses overlap, and are only analogues of those on a surface. The reaction was listed by rule, so the same pair may react faster in another way, and its molecules may never have been made. Each is taken as a monomer, though some, such as BH3 and many of Al's, dimerise. Formulas show which atoms are joined, and no multiple bonds.", "method": {"program": "PySCF 2.15.1, in Gaussian basis sets with density fitting. Elements beyond Kr have scalar-relativistic core potentials, and lighter ones no relativity.", "search": "The learned potential OrbMol-v2 searched each molecule's shapes, conformers and spins. It sought the path from random guesses with the bonds half made, and by drawing the free molecules together, and followed each saddle down on both sides. Isomers of one complex are taken to interconvert freely.", "structures": "The lowest few forms of each molecule and the lowest path's saddles were relaxed in ωB97X-D3(BJ), in def2-TZVP with def2-SVP on C and H. So were that path's intermediates, and the reactants' complex and the deepest one where the potential binds them by over 34 kJ/mol, in one whole spin. That functional also gave the harmonic vibrations (by finite differences), the dipoles, the Mayer bond orders and the Hirshfeld charges, whose free atoms are spherical, spin-restricted Hartree–Fock ones.", "energies": "Single points on those structures in def2-TZVPD, with no counterpoise correction. ωB97M-V is the main method, and each molecule has the spin that is lowest in it. Open shells are unrestricted, and so is a singlet saddle, pair's complex or molecule with a partly filled d shell, where ωB97X-D3(BJ) finds that lower. Those states were tested for stability only in that functional, from which the others start. The d⁰ molecules of Cr, Ru and Os were tested too, unless a doubt says otherwise, but are taken as open shells only where all four functionals prefer that by 8 kJ/mol or more, since exact exchange favours it. Other singlet molecules are restricted and untested. r²SCAN has no exact exchange, and usually puts barriers too low. Spin–orbit coupling is left out, but for the levels of free O, OH and halogen atoms, which are from separate first-order PBE0 runs in our DFT code.", "CCSD(T)": "On restricted Hartree–Fock orbitals with a frozen core, in def2-TZVPP, plus MP2's change on going to def2-QZVPP. It isn't extrapolated to a complete basis. Transition metals' outer s and p shells, and the d shells of Ga to Br and In to I, are correlated in these valence bases with no counterpoise correction, which overbinds their saddles and complexes (by up to 26 kJ/mol, or 39%, in a few tests in MP2).", "thermal_terms": "Ideal gases at 1 bar, of rigid rotors with unscaled harmonic vibrations, each in one conformer. The entropy of modes under about 100 cm⁻¹ is damped by Grimme's formula. All the methods share these terms.", "rates": "Transition-state theory from the free reactants over each saddle, with Eckart's tunnelling. That is in series with their meeting, as hard spheres 5 Å across, and with the products' parting, by detailed balance with such a meeting (or for a single product, with its falling apart at kT/h). They're forward rates, in the limit of high pressure, with any complex in a steady state. An error of 10 kJ/mol changes one eightfold at 300 °C. The shared entropies' error can be tenfold too, and isn't in the spread."}, "known_errors": ["Against measurements on small molecules, ωB97M-V missed three of our five marks. Its reaction enthalpies are off by 7 kJ/mol on average (8%) in 27 cases with no transition metal, which passed, and by 20 (24%) in 14 with one, which missed. Its 16 rates of abstraction are off threefold on average, which passed. Its 12 other rates are off twentyfold, and their changes between like cases by 106%, which missed. The worst are its only two of transition metals: Ti(NMe2)4 with NH3 is ten million times too slow, for no known reason, and Fe(CO)4 with H2, which changes spin, 20,000 times too fast. Its 20 activation energies are off by 7 kJ/mol (42%), which missed. In that order CCSD(T), which lacks that Ti case, is off by 6%, 16%, elevenfold, eightfold and 21%. Four more cases have no calculated rate. Nearly all the rates are of silanes and germanes, and none is of Mo, W, Ru, Rh or Ir, nor of an exchange between centres, a silylation, an addition to an oxo or a transfer of O.", "In 47 random cases with a rate, most of them small, a separate search from other random starts gave one over ten times higher in 1 (2%), by 300,000 times, and over ten times lower in 2.", "DFT refines only the potential's lowest saddle for a stage, unless that fails. "], "molecules": {"AlF3": {"spin": "singlet", "reacting_bonds": ["Al–F 1.64 Å, order 1.15"], "charges_e": ["Al +0.86"], "dipole_D": 0.0, "symmetry_number": 6}, "Ga(CH3)3": {"spin": "singlet", "reacting_bonds": ["Ga–C 1.97 Å, order 1.03"], "charges_e": ["Ga +0.52"], "dipole_D": 0.0, "symmetry_number": 6}, "Al(CH3)F2": {"spin": "singlet", "reacting_bonds": ["Al–C 1.92 Å, order 1.13"], "charges_e": ["Al +0.73"], "dipole_D": 2.3, "symmetry_number": 2}, "Ga(CH3)2F": {"spin": "singlet", "reacting_bonds": ["Ga–F 1.78 Å, order 0.93"], "charges_e": ["Ga +0.59"], "dipole_D": 2.86, "symmetry_number": 2}}, "reaction_enthalpy_at_298_K_kJ_mol": {"ωB97M-V": 30.1, "PW6B95-D3(BJ)": 28.0, "PBE0-D3(BJ)": 28.9, "r²SCAN-D4": 30.0, "CCSD(T)": 43.7, "range": "15.7 kJ/mol, 49% of their mean size", "signs": "agree"}, "of_which_zero_point_kJ_mol": 0.2, "reaction_entropy_at_298_K_J_mol_K": 19.9, "ωB97M-V_reaction_free_energy_at_1_bar_kJ_mol": {"100 °C": 22.6, "200 °C": 20.6, "300 °C": 18.6, "400 °C": 16.5}, "paths": [{"whole_spin": "singlet", "tries": 64, "path": "The lowest found. A lower one may exist.", "stages": [{"no_barrier": "On the potential the free reactants can fall together into an intermediate with both the old and the new bonds with no barrier. ωB97X-D3(BJ) single points at 26 places on that approach, from +2 to -142 kJ/mol over those molecules in their lowest spins, show none over 4 kJ/mol, though one between two of them wouldn't show, and that functional and basis tend to bind more than ωB97M-V does."}, {"no_barrier": "On the potential the free products can fall together into an intermediate with both the old and the new bonds with no barrier. ωB97X-D3(BJ) single points at 21 places on that approach, from +2 to -171 kJ/mol over those molecules in their lowest spins, show none over 4 kJ/mol, though one between two of them wouldn't show, and that functional and basis tend to bind more than ωB97M-V does."}], "lowest_complexes_found": [{"what": "the products' complex", "enthalpy_over_the_free_reactants_at_298_K_kJ_mol": {"ωB97M-V": -162.7, "PW6B95-D3(BJ)": -162.8, "PBE0-D3(BJ)": -158.4, "r²SCAN-D4": -168.6, "range": "10.2 kJ/mol, 6% of their mean size", "signs": "agree"}, "entropy_at_298_K_J_mol_K": -161.3, "parting": ["Al–F 1.79 Å, order 0.67", "Ga–C 4.34 Å, order 0.00"], "forming": ["Al–C 1.93 Å, order 1.12", "Ga–F 2.01 Å, order 0.39"], "other_bonds_between_the_two": ["F–Ga 2.01 Å, order 0.39"], "charge_on_the_first_reactants_atoms_e": -0.18}, {"what": "an intermediate with both the old and the new bonds", "enthalpy_over_the_free_reactants_at_298_K_kJ_mol": {"ωB97M-V": -116.8, "PW6B95-D3(BJ)": -118.3, "PBE0-D3(BJ)": -118.5, "r²SCAN-D4": -127.5, "range": "10.7 kJ/mol, 9% of their mean size", "signs": "agree"}, "entropy_at_298_K_J_mol_K": -164.4, "parting": ["Al–F 1.75 Å, order 0.74", "Ga–C 2.22 Å, order 0.49"], "forming": ["Al–C 2.06 Å, order 0.70", "Ga–F 2.03 Å, order 0.35"], "other_bonds_between_the_two": ["Al–Ga 2.70 Å, order 0.12"], "charge_on_the_first_reactants_atoms_e": -0.26}]}], "rates": {"no_saddle": "The methods enter only by the reaction's free energy, so their agreement says nothing of the rate's error.", "°C": [100, 200, 300, 400], "log10_rate_constant_cm3_per_molecule_and_s": {"ωB97M-V": [-12.7, -11.7, -11.1, -10.7], "PW6B95-D3(BJ)": [-12.4, -11.5, -10.9, -10.5], "PBE0-D3(BJ)": [-12.5, -11.6, -11.0, -10.6], "r²SCAN-D4": [-12.7, -11.7, -11.1, -10.7], "CCSD(T)": [-14.6, -13.2, -12.3, -11.7], "range": [2.2, 1.7, 1.4, 1.2]}, "ωB97M-V_log10_chance_per_collision": [-3.2, -2.3, -1.7, -1.3], "ωB97M-V_limited_at_300_°C_by": "the products' parting, so this is only a ceiling, and the need to line up can make the real rate far lower"}, "doubts": ["Some of these results are doubtful; see the notes after them."], "notes_on_the_results": {"doubts": ["At 100 °C and 1 bar a complex's free energy in ωB97M-V is 102 kJ/mol under both the free reactants' and the products'. So once collisions have cooled it the pair can be held there, and the products may come far more slowly than this rate, which counts only free reactants."]}, "run_times": ["search over shapes, conformers and spins, with the learned potential OrbMol-v2, 4 runs (4 to 13 atoms): 13 to 21 s each on 4 vCPUs (AMD EPYC, Intel Xeon).", "ωB97X-D3(BJ) relaxations and vibrations, and single points in four functionals, in PySCF, 4 runs (4 to 13 atoms): 55 to 341 s each on 4 vCPUs (AMD EPYC, Intel Xeon).", "search for a reaction's path, with the learned potential OrbMol-v2 (17 atoms): 380 s on 16 vCPUs (AMD EPYC).", "ωB97X-D3(BJ) single points along a path, in PySCF, 2 runs (17 atoms): 624 to 670 s each on 8 vCPUs (AMD EPYC).", "ωB97X-D3(BJ) relaxation of a complex, its vibrations, and single points in four functionals, in PySCF, 2 runs (17 atoms): 945 to 1,254 s each on 8 vCPUs (AMD EPYC, Intel Xeon).", "CCSD(T) in a triple-zeta basis, and MP2 in that and a quadruple-zeta one, in PySCF, 2 runs (4 to 7 atoms): 43 to 162 s each on 4 vCPUs (AMD EPYC).", "CCSD(T) in a triple-zeta basis, and MP2 in that and a quadruple-zeta one, in PySCF, 2 runs (10 to 13 atoms): 202 to 567 s each on 8 vCPUs (AMD EPYC, Intel Xeon)."]}